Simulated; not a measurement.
{"title": "Ar dissolved in TiC, between its sites and at its vacancies", "series": ["Ar in conducting carbides, at vacancies", "Ar in conducting carbides, between the sites", "Light impurities in TiC, at C vacancies", "Light impurities in TiC, at Ti vacancies", "Light impurities in TiC, between the sites"], "method": "Plane-wave PAW DFT in VASP 6.6.1, in a neutral periodic cell of the ideal crystal, of fixed size, with no spin–orbit coupling. The supercells have no spin, though PBEsol tested the guest's main structures for a moment. The learned potentials PET-OMat-S 1.0 and PET-MAD-S 1.6 proposed structures and shaped the optimiser's steps, and give none of the values. r²SCAN relaxed them with quicker settings: a coarse 2×2×2 k-mesh, a smearing of 0.2 eV, a cutoff of 400 eV, and softer PAW datasets, some with fewer semicore shells. Those also gave the guest's force constants, by central differences with the host held still. Its final energies are single points at 500 eV, with the recommended or harder datasets, on a 5×5×5 mesh in the coarse mesh's density (Harris's energy), extrapolated from a smearing of 0.1 eV to none. For those each structure was given any symmetry that it had within 0.1 Å, and stretched to those datasets' lattice, which was relaxed at 800 eV. r²SCAN+rVV10, PBEsol and RPBE gave single points at those structures on the coarse mesh, stretched to each one's own lattice (for r²SCAN+rVV10 only to first order, by the pressure), and take r²SCAN's correction for the mesh and its force constants. Each relaxed its own gases and elements.", "search": "Each potential relaxed the guest from starts all over the crystal and within 2.8 Å of each vacancy, and shook the lowest forms. Forms with a neighbour of another element in the vacancy, and the guest at that neighbour's site, were also sought. r²SCAN screened the unlike low ones by single points, and relaxed the likeliest. A lower form can be missed, and the guest meets no other defect or guest. Twenty random cases were searched again, harder and from another seed but with the same potentials. They gave no lower interstitial, and one trap that was 0.04 eV lower. ", "definitions": "A solution energy is that of putting one guest atom in the crystal, in the lowest form found, and is positive where that costs energy. It's static unless it has the zero-point energies, of the guest and the gas alone. At a vacancy the guest may take the empty site or lie beside it, and the removed atom joins its own pure element (diamond; hexagonal close-packed Ti), so those energies are lower in a crystal that is poor in that element, and the sites are not for one equilibrium. A binding energy is that gained when an interstitial guest meets a vacancy that is already there. A solubility is the guests per host atom in equilibrium with 1 bar of each named gas, for an ideal gas and guests that don't meet. Above about −2 it only says how far the guest's activity must fall for the solution to be dilute, and any compound that the guest forms with the host would cap it. Values at a temperature count the guest's own harmonic vibrations and its equivalent places, but not the host's vibrations, expansion, melting or changes of phase, which can be worth a decade or two. A relaxation volume is the defect's swelling of the crystal at a fixed shape: the rise in the cell's pressure times its volume, over the bulk modulus for an even scaling of the perfect crystal. A free crystal's can differ much where the crystal is anisotropic or its atoms shift under pressure, and a small one even in sign. The strain energy is roughly what the even swelling would release, and hasn't been taken off.", "known_errors": "We found no sound measurement for this sort of guest and host, so these values are unchecked. In tests, a still finer mesh moved solution and binding energies by up to 0.07 eV (6%) in eight cases, harder datasets at 600 eV by up to 0.04 eV (1%) in six, and a self-consistent density moved five solution energies by up to 0.03 eV (1%). Seventeen metals' vacancies were within 3% of a second program's. The fine mesh's own correction can be 0.6 eV (20 to 60%), so the other methods, which borrow it, aren't wholly independent. The cell's size wasn't tested. Relaxation volumes come from the coarse mesh, and were up to 12% off for five interstitials, and probably about 20% for copper's vacancy, though one doubtful test gave 50%.", "doubts": ["Some of these results are doubtful; see the notes after them."], "host": {"name": "TiC", "structure": "rock salt", "space_group": "Fm-3m (225)", "r²SCAN lattice constants, Å": [4.333, 4.333, 4.333], "r²SCAN bulk modulus, under a uniform stretch with no relaxation, GPa": 262, "supercell": "128 sites, about 12 Å or more from their images", "formation energy, eV per atom": {"r²SCAN": -1.03, "r²SCAN+rVV10": -1.05, "PBEsol": -0.92, "RPBE": -0.87}, "r²SCAN mean Bader charges, e": {"Ti": 1.76, "C": -1.76}}, "forms": {"as an interstitial": {"solution energy, eV": {"from Ar gas": {"static": {"r²SCAN": 9.39, "r²SCAN+rVV10": 9.32, "PBEsol": 8.84, "RPBE": 9.38}, "with zero-point energies": {"r²SCAN": 9.45, "r²SCAN+rVV10": 9.38, "PBEsol": 8.89, "RPBE": 9.43}}}, "agreement": "r²SCAN, r²SCAN+rVV10, PBEsol and RPBE put the static solution energy from Ar gas from 8.84 to 9.39 eV, a spread of 6% of r²SCAN's value.", "log₁₀ of the solubility in this form": {"under Ar": {"100 °C": {"r²SCAN": -133.6, "r²SCAN+rVV10": -132.7, "PBEsol": -126.0, "RPBE": -133.4}, "400 °C": {"r²SCAN": -76.7, "r²SCAN+rVV10": -76.2, "PBEsol": -72.5, "RPBE": -76.6}, "800 °C": {"r²SCAN": -50.2, "r²SCAN+rVV10": -49.9, "PBEsol": -47.6, "RPBE": -50.2}}}, "r²SCAN's lowest form": {"form": "The guest is on a site of C, 0.19 Å from its centre. An atom of C (2.5 Å from the guest) lies off the sites, or shares one.", "guest's nearest atoms' distances, Å": {"Ti": [2.35, 2.35, 2.35, 2.54, 2.54, 2.54], "C": [2.46, 2.92, 2.92, 2.92]}, "guest's Bader charge, e": -0.23, "guest's Bader volume, Å³": 13.7, "quanta of the guest's vibrations, meV": [33, 33, 40], "relaxation volume, Å³": 19.6, "strain energy of the fixed cell, eV": 0.24, "atoms around the guest (x y z from it, Å)": "Ti -0.10 -2.35 -0.10; Ti -0.10 0.10 2.35; Ti 2.35 0.10 -0.10; C -1.42 1.42 -1.42; Ti -2.54 0.02 -0.02; Ti -0.02 0.02 -2.54; Ti -0.02 2.54 -0.02; C 2.06 0.10 2.06; C 2.06 -2.06 -0.10; C -0.10 -2.06 2.06; C -0.10 2.27 2.06; C -0.10 -2.06 -2.27; C 2.06 2.27 -0.10; C 2.06 0.10 -2.27; C -2.27 -2.06 -0.10; C -2.27 0.10 2.06; C -2.17 0.28 -2.17; C -2.17 2.17 -0.28; C -0.28 2.17 -2.17"}, "other low forms": [{"static energy over that form, eV": {"r²SCAN": 0.1, "r²SCAN+rVV10": 0.09, "PBEsol": 0.05, "RPBE": 0.1}, "in r²SCAN": {"form": "The guest is on a site of C, 0.04 Å from its centre. An atom of C (3.5 Å from the guest) lies off the sites, or shares one.", "guest's nearest atoms' distances, Å": {"Ti": [2.42, 2.42, 2.43, 2.43, 2.45, 2.46], "C": [3.0, 3.0, 3.03, 3.03, 3.06, 3.06, 3.06, 3.06, 3.06, 3.09, 3.09, 3.09]}, "guest's Bader charge, e": -0.25, "guest's Bader volume, Å³": 14.2, "quanta of the guest's vibrations, meV": [33, 36, 37], "relaxation volume, Å³": 19.2, "strain energy of the fixed cell, eV": 0.23, "atoms around the guest (x y z from it, Å)": "Ti -0.02 2.42 0.07; Ti -2.42 0.02 0.07; Ti 2.43 -0.01 0.04; Ti 0.01 -2.43 0.04; Ti 0.02 -0.02 2.45; Ti 0.15 -0.15 -2.45; C -0.17 2.04 -2.19; C -2.04 0.17 -2.19; C 2.15 2.14 0.02; C -2.14 -2.15 0.02; C 2.20 -0.03 -2.13; C 0.03 -2.20 -2.13; C 2.16 -2.16 0.04; C -2.14 -0.01 2.19; C 0.01 2.14 2.19; C 0.01 -2.17 2.20; C -2.18 2.18 0.12; C 2.17 -0.01 2.20; C -1.31 1.31 -2.94"}}, {"static energy over that form, eV": {"r²SCAN": 0.14, "r²SCAN+rVV10": 0.17, "PBEsol": 0.33, "RPBE": 0.17}, "in r²SCAN": {"form": "The guest is on a site of C, 0.06 Å from its centre. An atom of C (2.8 Å from the guest) lies off the sites, or shares one.", "guest's nearest atoms' distances, Å": {"Ti": [2.44, 2.44, 2.45, 2.45, 2.46, 2.47], "C": [2.75, 2.89, 2.89, 3.04, 3.04, 3.08, 3.08, 3.08, 3.1, 3.1, 3.1, 3.1, 3.1]}, "guest's Bader charge, e": -0.24, "guest's Bader volume, Å³": 14.1, "quanta of the guest's vibrations, meV": [34, 35, 36], "relaxation volume, Å³": 21.6, "strain energy of the fixed cell, eV": 0.29, "atoms around the guest (x y z from it, Å)": "Ti 0.01 -0.13 -2.43; Ti 2.43 -0.13 -0.01; Ti -2.45 -0.06 0.02; Ti -0.02 -0.06 2.45; Ti -0.02 -2.46 0.02; Ti -0.32 2.43 0.32; C 1.05 2.32 -1.05; C 2.00 2.08 -0.08; C 0.08 2.08 -2.00; C 2.14 -0.05 2.16; C -2.16 -0.05 -2.14; C -0.01 -2.21 -2.15; C 2.15 -2.21 0.01; C -2.18 -0.06 2.18; C -2.17 -2.21 0.02; C -0.02 -2.21 2.17; C -0.04 2.11 2.27; C -2.27 2.11 0.04; C 2.19 -0.09 -2.19"}}]}, "at the C vacancy": {"lone vacancy's formation energy, eV": {"r²SCAN": 0.85, "r²SCAN+rVV10": 0.93, "PBEsol": 0.69, "RPBE": 0.52}, "solution energy, with the making of the vacancy, eV": {"from Ar gas": {"static": {"r²SCAN": 6.21, "r²SCAN+rVV10": 6.1, "PBEsol": 5.97, "RPBE": 6.55}, "with zero-point energies": {"r²SCAN": 6.27, "r²SCAN+rVV10": 6.15, "PBEsol": 6.02, "RPBE": 6.61}}}, "binding energy, eV": {"static": {"r²SCAN": 4.03, "r²SCAN+rVV10": 4.16, "PBEsol": 3.56, "RPBE": 3.35}, "with zero-point energies": {"r²SCAN": 4.03, "r²SCAN+rVV10": 4.16, "PBEsol": 3.56, "RPBE": 3.34}}, "agreement": "r²SCAN, r²SCAN+rVV10, PBEsol and RPBE put the static binding energy from 3.35 to 4.16 eV, a spread of 20% of r²SCAN's value.", "log₁₀ of the vacancies per host atom that would trap half of the guests": {"100 °C": {"r²SCAN": -53.7, "r²SCAN+rVV10": -55.5, "PBEsol": -47.2, "RPBE": -44.5}, "400 °C": {"r²SCAN": -29.3, "r²SCAN+rVV10": -30.2, "PBEsol": -25.6, "RPBE": -24.1}, "800 °C": {"r²SCAN": -17.8, "r²SCAN+rVV10": -18.5, "PBEsol": -15.6, "RPBE": -14.6}}, "in r²SCAN": {"form": "The guest is on a site of C, 0.0 Å from its centre.", "guest's nearest atoms' distances, Å": {"Ti": [2.42, 2.42, 2.42, 2.42, 2.42, 2.42], "C": [3.05, 3.05, 3.05, 3.05, 3.05, 3.05, 3.05, 3.05, 3.05, 3.05, 3.05, 3.05]}, "guest's Bader charge, e": -0.25, "guest's Bader volume, Å³": 14.0, "quanta of the guest's vibrations, meV": [37, 37, 37], "relaxation volume, Å³": 11.7, "strain energy of the fixed cell, eV": 0.09, "atoms around the guest (x y z from it, Å)": "Ti -2.42 0.00 0.00; Ti 0.00 -2.42 0.00; Ti 0.00 0.00 2.42; Ti 0.00 0.00 -2.42; Ti 0.00 2.42 0.00; Ti 2.42 0.00 0.00; C 0.00 2.16 2.16; C 0.00 -2.16 -2.16; C 2.16 0.00 2.16; C 2.16 -2.16 0.00; C -2.16 0.00 -2.16; C -2.16 2.16 0.00; C 2.16 2.16 0.00; C 2.16 0.00 -2.16; C 0.00 2.16 -2.16; C -2.16 -2.16 0.00; C -2.16 0.00 2.16; C 0.00 -2.16 2.16"}}, "at the Ti vacancy": {"lone vacancy's formation energy, eV": {"r²SCAN": 6.5, "r²SCAN+rVV10": 6.71, "PBEsol": 5.8, "RPBE": 5.32}, "solution energy, with the making of the vacancy, eV": {"from Ar gas": {"static": {"r²SCAN": 11.23, "r²SCAN+rVV10": 11.2, "PBEsol": 10.72, "RPBE": 10.96}, "with zero-point energies": {"r²SCAN": 11.28, "r²SCAN+rVV10": 11.25, "PBEsol": 10.77, "RPBE": 11.01}}}, "binding energy, eV": {"static": {"r²SCAN": 4.66, "r²SCAN+rVV10": 4.83, "PBEsol": 3.92, "RPBE": 3.74}, "with zero-point energies": {"r²SCAN": 4.66, "r²SCAN+rVV10": 4.84, "PBEsol": 3.92, "RPBE": 3.75}}, "agreement": "r²SCAN, r²SCAN+rVV10, PBEsol and RPBE put the static binding energy from 3.74 to 4.83 eV, a spread of 23% of r²SCAN's value.", "log₁₀ of the vacancies per host atom that would trap half of the guests": {"100 °C": {"r²SCAN": -63.0, "r²SCAN+rVV10": -65.3, "PBEsol": -52.8, "RPBE": -50.6}, "400 °C": {"r²SCAN": -34.7, "r²SCAN+rVV10": -36.0, "PBEsol": -29.1, "RPBE": -27.9}, "800 °C": {"r²SCAN": -21.5, "r²SCAN+rVV10": -22.4, "PBEsol": -18.1, "RPBE": -17.3}}, "the lone vacancy, in r²SCAN": "Its lowest form found isn't the plain one. Sites with no atom of their own within 0.7 Å: Ti (0.0 Å from the emptied site), C (2.2 Å from the emptied site), C (2.2 Å from the emptied site). An atom of C (0.8 Å from the emptied site) lies off the sites, or shares one. An atom of C (0.8 Å from the emptied site) lies off the sites, or shares one.", "in r²SCAN": {"form": "The guest is on a site of C, 0.34 Å from its centre. Site with no atom of its own within 0.7 Å: Ti (1.8 Å from the guest). An atom of C (2.6 Å from the guest) lies off the sites, or shares one.", "guest's nearest atoms' distances, Å": {"Ti": [2.42, 2.42, 2.44, 2.44, 2.67], "C": [2.62, 2.71, 2.71, 2.89, 2.89, 3.04, 3.06, 3.06, 3.13]}, "guest's Bader charge, e": -0.19, "guest's Bader volume, Å³": 14.6, "quanta of the guest's vibrations, meV": [24, 37, 39], "relaxation volume, Å³": 8.3, "strain energy of the fixed cell, eV": 0.04, "atoms around the guest (x y z from it, Å)": "Ti 0.31 -2.40 0.02; Ti 0.31 0.02 -2.40; Ti 0.36 0.05 2.41; Ti 0.36 2.41 0.05; C -2.44 0.68 0.68; Ti 2.67 0.02 0.02; C -1.87 1.95 0.11; C -1.87 0.11 1.95; C -1.79 0.04 -2.26; C -1.79 -2.26 0.04; C 0.33 -2.13 -2.13; C 0.32 2.18 -2.12; C 0.32 -2.12 2.18; C 0.34 2.20 2.20; C 2.49 -2.13 0.03; C 2.49 0.03 -2.13; C 2.47 0.03 2.18; C 2.47 2.18 0.03"}}}, "notes_on_the_results": {"doubts": ["In the lowest interstitial at least one of the host's atoms has left its own site, which may take a high barrier. The values assume that such an atom stays near, though it may go off altogether and leave the guest with a vacancy."]}, "run_times": ["a perfect crystal, relaxed in r²SCAN in VASP, 4 runs (2 atoms): 58 to 251 s each on 32 vCPUs (AMD EPYC).", "a perfect crystal, relaxed in PBEsol in VASP, 3 runs (2 atoms): 49 to 151 s each on 32 vCPUs (AMD EPYC, Intel Xeon).", "a perfect crystal, relaxed in RPBE in VASP, 3 runs (2 atoms): 35 to 138 s each on 32 vCPUs (AMD EPYC, Intel Xeon).", "a perfect crystal, relaxed in r²SCAN+rVV10 in VASP, 3 runs (2 atoms): 68 to 262 s each on 32 vCPUs (AMD EPYC, Intel Xeon).", "a reference gas, relaxed in r²SCAN in VASP, with its vibrations (1 atoms): 55 s on 16 vCPUs (AMD EPYC).", "a reference gas, relaxed in PBEsol in VASP, with its vibrations (1 atoms): 25 s on 16 vCPUs (Intel Xeon).", "a reference gas, relaxed in RPBE in VASP, with its vibrations (1 atoms): 31 s on 16 vCPUs (AMD EPYC).", "a reference gas, relaxed in r²SCAN+rVV10 in VASP, with its vibrations (1 atoms): 80 s on 16 vCPUs (Intel Xeon).", "single points in r²SCAN and r²SCAN+rVV10 in VASP, with Bader charges by critic2, and r²SCAN's levels on the fine mesh, 11 runs (127 to 129 atoms): 2,370 to 9,390 s each on 32 vCPUs (AMD EPYC, Intel Xeon).", "a PBEsol single point in VASP, on the coarse mesh, 11 runs (127 to 129 atoms): 563 to 1,112 s each on 16 vCPUs (AMD EPYC, Intel Xeon).", "a RPBE single point in VASP, on the coarse mesh, 11 runs (127 to 129 atoms): 756 to 1,243 s each on 16 vCPUs (AMD EPYC, Intel Xeon).", "a search for forms and paths with the learned potential PET-OMat-S 1.0, which only proposes structures (129 atoms): 1,580 s on 8 vCPUs (Intel Xeon).", "a search for forms and paths with the learned potential PET-MAD-S 1.6, which only proposes structures (129 atoms): 2,421 s on 8 vCPUs (Intel Xeon).", "the choice of the next runs, with any further paths from the learned potential PET-OMat-S 1.0, 11 runs: 10 to 36 s each on 4 vCPUs (AMD EPYC, Intel Xeon).", "a r²SCAN single point in VASP, to screen a proposed structure, 92 runs (127 to 129 atoms): 460 to 1,558 s each on 16 vCPUs (AMD EPYC, Intel Xeon).", "a r²SCAN relaxation in VASP, with the guest's force constants, 7 runs (128 to 129 atoms): 1,962 to 3,654 s each on 32 vCPUs (AMD EPYC, Intel Xeon).", "a r²SCAN search for a saddle in VASP, with the guest's force constants and a descent to its ends, 3 runs (129 atoms): 3,556 to 10,864 s each on 32 vCPUs (AMD EPYC).", "PBEsol single points in VASP, with and without spin, 4 runs (128 to 129 atoms): 1,132 to 1,969 s each on 16 vCPUs (AMD EPYC, Intel Xeon).", "a search for single sites' forms with the learned potential PET-MAD-S 1.6, which only proposes structures, 2 runs (127 atoms): 496 to 520 s each on 4 vCPUs (AMD EPYC).", "a search for single sites' forms with the learned potential PET-OMat-S 1.0, which only proposes structures, 2 runs (127 atoms): 304 to 370 s each on 4 vCPUs (AMD EPYC).", "a r²SCAN relaxation in VASP, 2 runs (127 atoms): 1,000 to 1,546 s each on 32 vCPUs (AMD EPYC, Intel Xeon).", "a search for the guest's forms at a vacancy with the learned potential PET-OMat-S 1.0, which only proposes structures, 4 runs (128 atoms): 93 to 276 s each on 8 vCPUs (AMD EPYC, Intel Xeon).", "a search for the guest's forms at a vacancy with the learned potential PET-MAD-S 1.6, which only proposes structures, 2 runs (128 atoms): 145 to 239 s each on 8 vCPUs (Intel Xeon)."]}